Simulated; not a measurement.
{"title": "Diffusion of Ar through Ir, as an interstitial", "series": ["Ar in elemental metals, between the sites", "Light impurities in Ir, between the sites"], "method": "Plane-wave PAW DFT in VASP 6.6.1, in a neutral periodic cell of the ideal crystal, of fixed size, with no spin–orbit coupling. The supercells have no spin, though PBEsol tested the guest's main structures for a moment. The learned potentials PET-OMat-S 1.0 and PET-MAD-S 1.6 proposed structures and shaped the optimiser's steps, and give none of the values. r²SCAN relaxed them with quicker settings: a coarse 2×2×2 k-mesh, a smearing of 0.2 eV, a cutoff of 400 eV, and softer PAW datasets, some with fewer semicore shells. Those also gave the guest's force constants, by central differences with the host held still. Its final energies are single points at 500 eV, with the recommended or harder datasets, on a 5×5×5 mesh in the coarse mesh's density (Harris's energy), extrapolated from a smearing of 0.1 eV to none. For those each structure was given any symmetry that it had within 0.1 Å, and stretched to those datasets' lattice, which was relaxed at 800 eV. r²SCAN+rVV10, PBEsol and RPBE gave single points at those structures on the coarse mesh, stretched to each one's own lattice (for r²SCAN+rVV10 only to first order, by the pressure), and take r²SCAN's correction for the mesh and its force constants. Each relaxed its own gases and elements.", "search": "Between them the potentials found 8 forms and tried 56 paths. r²SCAN's runs on those that could matter numbered 9 for single points, 1 for relaxations and 6 for searches for saddles. Each new saddle that converged was followed down to its ends. Twenty random cases were searched again, harder and from another seed but with the same potentials. They gave no path that was over 0.02 eV (1%) lower. The guest may push out a host atom that stays near, but the crystal has no other defect. In a real film, grain boundaries are often much faster than the lattice.", "definitions": "A migration barrier is the highest saddle of the lowest path found on which the guest can travel without end in those directions, over its lowest form. Directions are on the conventional cell's three axes. The diffusivity is a lone interstitial's, from harmonic transition-state theory for each hop found, summed over the crystal's network of them. It counts only the guest's own vibrations, and leaves out the host's, tunnelling, recrossing, expansion, melting and changes of phase. The theory fails where a barrier is under a few kT, and an error of 0.1 eV is 0.75 decades at 400 °C. The activation energy and D₀ are those of the tangent to ln D against 1/kT. The permeability is the interstitials' steady flux times a film's thickness, with 1 bar of each named gas on one side and no guest on the other. It assumes a dilute solution, surfaces in equilibrium with the gases, and that no compound of the guest forms, so under a reactive gas it's only a coefficient, to be scaled down to the guest's real activity. A relaxation volume is the defect's swelling of the crystal at a fixed shape: the rise in the cell's pressure times its volume, over the bulk modulus for an even scaling of the perfect crystal. A free crystal's can differ much where the crystal is anisotropic or its atoms shift under pressure, and a small one even in sign. The strain energy is roughly what the even swelling would release, and hasn't been taken off.", "known_errors": "We found no sound measurement for this sort of guest and host, so these values are unchecked. In tests, a still finer mesh moved barriers by up to 0.04 eV (3%) in eight cases, harder datasets at 600 eV by up to 0.01 eV (1%) in six, and a self-consistent density by as much in five. The fine mesh's own correction can be 0.2 eV (about 10%), so the path that the coarse one chose may not be quite the lowest. The cell's size wasn't tested. Relaxation volumes come from the coarse mesh, and were up to 12% off for five interstitials, and probably about 20% for copper's vacancy, though one doubtful test gave 50%. A hop that seemed to lie well under the highest had only one single point, which can miss its top.", "doubts": ["Some of these results are doubtful; see the notes after them."], "host": {"name": "Ir", "structure": "face-centred cubic", "space_group": "Fm-3m (225)", "r²SCAN lattice constants, Å": [3.853, 3.853, 3.853], "r²SCAN bulk modulus, under a uniform stretch with no relaxation, GPa": 378, "supercell": "108 sites, about 12 Å or more from their images"}, "traps": "In r²SCAN, a vacancy binds this guest by 8.81 eV. With vacancies in equilibrium, r²SCAN has only about 10^-54 of the guests as interstitials at 400 °C. So a measured diffusivity would be that much lower, unless the guest moves faster with vacancies, which wasn't calculated. Such traps lower the effective diffusivity, but not the steady permeation by interstitials.", "values": {"migration barrier in all three dimensions, eV": {"static": {"r²SCAN": 1.12, "r²SCAN+rVV10": 1.18, "PBEsol": 0.98, "RPBE": 0.83}, "with zero-point energies": {"r²SCAN": 1.08, "r²SCAN+rVV10": 1.15, "PBEsol": 0.95, "RPBE": 0.8}}, "agreement": "r²SCAN, r²SCAN+rVV10, PBEsol and RPBE put the lowest static barrier from 0.83 to 1.18 eV, a spread of 31% of r²SCAN's value.", "diffusivity": {"log₁₀ D, with D in m²/s": {"100 °C": {"r²SCAN": -21.2, "r²SCAN+rVV10": -22.0, "PBEsol": -19.4, "RPBE": -17.3}, "400 °C": {"r²SCAN": -14.5, "r²SCAN+rVV10": -14.9, "PBEsol": -13.5, "RPBE": -12.3}, "800 °C": {"r²SCAN": -11.3, "r²SCAN+rVV10": -11.5, "PBEsol": -10.7, "RPBE": -9.9}}, "activation energy at 400 °C, eV": {"r²SCAN": 1.12, "r²SCAN+rVV10": 1.19, "PBEsol": 0.99, "RPBE": 0.84}, "log₁₀ D₀ at 400 °C, with D₀ in m²/s": {"r²SCAN": -6.0, "r²SCAN+rVV10": -6.0, "PBEsol": -6.1, "RPBE": -6.0}}, "log₁₀ of the permeability, in atoms m⁻¹ s⁻¹": {"under Ar": {"100 °C": {"r²SCAN": -212.2, "r²SCAN+rVV10": -212.8, "PBEsol": -207.6, "RPBE": -206.6}, "400 °C": {"r²SCAN": -110.7, "r²SCAN+rVV10": -111.0, "PBEsol": -108.2, "RPBE": -107.6}, "800 °C": {"r²SCAN": -63.6, "r²SCAN+rVV10": -63.8, "PBEsol": -62.0, "RPBE": -61.6}}}}, "the lowest form, in r²SCAN": {"form": "The guest lies 1.67 Å from the nearest site, which is one of Ir.", "guest's nearest atoms' distances, Å": {"Ir": [2.11, 2.11, 2.11, 2.11]}, "guest's Bader charge, e": -0.11, "guest's Bader volume, Å³": 10.2, "quanta of the guest's vibrations, meV": [52, 52, 52], "relaxation volume, Å³": 25.3, "strain energy of the fixed cell, eV": 0.49, "atoms around the guest (x y z from it, Å)": "Ir 1.22 1.22 1.22; Ir -1.22 -1.22 1.22; Ir 1.22 -1.22 -1.22; Ir -1.22 1.22 -1.22; Ir 0.96 0.96 -2.91; Ir -0.96 -0.96 -2.91; Ir 0.96 -0.96 2.91; Ir -0.96 0.96 2.91; Ir -2.91 0.96 0.96; Ir 2.91 -0.96 0.96; Ir 0.96 -2.91 0.96; Ir -0.96 2.91 0.96; Ir -2.91 -0.96 -0.96; Ir 2.91 0.96 -0.96; Ir 0.96 2.91 -0.96; Ir -0.96 -2.91 -0.96"}, "the highest saddle for travel in all three dimensions, in r²SCAN": {"on a hop in which": "an atom of Ir moves 0.98 Å and the guest moves 0.9 Å", "form": "The guest lies 1.07 Å from the nearest site, which is one of Ir. Site with no atom of its own within 0.7 Å: Ir (1.1 Å from the guest). An atom of Ir (2.1 Å from the guest) lies off the sites, or shares one.", "guest's nearest atoms' distances, Å": {"Ir": [2.14, 2.19, 2.23, 2.41]}, "guest's Bader charge, e": -0.13, "guest's Bader volume, Å³": 10.9, "quanta of the guest's vibrations across the path, meV": [35, 52], "relaxation volume, Å³": 29.1, "strain energy of the fixed cell, eV": 0.65, "atoms around the guest (x y z from it, Å)": "Ir -0.55 -1.87 0.87; Ir -0.62 1.34 -1.62; Ir 1.68 1.30 0.69; Ir 1.63 -0.90 -1.53; Ir -2.47 1.18 0.55; Ir -0.47 1.17 2.55; Ir -2.45 -0.81 -1.41; Ir 1.45 -0.83 2.51; Ir -0.46 3.07 0.55; Ir -0.44 -2.78 -1.51; Ir 1.70 -2.79 0.47; Ir -0.46 -0.78 -3.30"}, "path": {"about": "These hops can be repeated without end, with any steps between forms that differ by under 0.35 Å, which are taken to have no barrier and aren't listed. Energies here are r²SCAN's with the quicker settings, which can be 0.1 eV or more off, over form A, which is the lowest. A form with no energy wasn't fully relaxed in DFT, and its shape may be a learned potential's.", "forms": {"A": {"energy, eV": 0.0, "form": "The guest lies 1.67 Å from the nearest site, which is one of Ir.", "guest's nearest atoms' distances, Å": {"Ir": [2.11, 2.11, 2.11, 2.11]}}, "B": {"energy, eV": null, "form": "The guest lies 0.9 Å from the nearest site, which is one of Ir. Site with no atom of its own within 0.7 Å: Ir (0.9 Å from the guest). An atom of Ir (2.1 Å from the guest) lies off the sites, or shares one.", "guest's nearest atoms' distances, Å": {"Ir": [2.14, 2.23, 2.31, 2.55, 2.65, 2.76]}}}, "hops": [{"from": "A", "to": "B", "in which": "an atom of Ir moves 0.98 Å and the guest moves 0.9 Å", "top, eV": 1.26}, {"from": "B", "to": "A", "in which": "an atom of Ir moves 0.98 Å and the guest moves 0.9 Å", "top, eV": 1.26}]}, "notes_on_the_results": {"doubts": ["The fixed cell holds 0.49 eV of strain with the lowest interstitial, and in a larger one its energy would probably be lower by half of that or more.", "The fixed cell holds 0.65 eV of strain with the highest saddle, and in a larger one its energy would probably be lower by half of that or more."]}, "run_times": ["a perfect crystal, relaxed in r²SCAN in VASP, 3 runs (1 atoms): 59 to 123 s each on 32 vCPUs (AMD EPYC, Intel Xeon).", "a perfect crystal, relaxed in PBEsol in VASP, 2 runs (1 atoms): 42 to 45 s each on 32 vCPUs (AMD EPYC).", "a perfect crystal, relaxed in RPBE in VASP, 2 runs (1 atoms): 52 to 57 s each on 32 vCPUs (AMD EPYC).", "a perfect crystal, relaxed in r²SCAN+rVV10 in VASP, 2 runs (1 atoms): 91 to 92 s each on 32 vCPUs (AMD EPYC).", "a reference gas, relaxed in r²SCAN in VASP, with its vibrations (1 atoms): 55 s on 16 vCPUs (AMD EPYC).", "a reference gas, relaxed in PBEsol in VASP, with its vibrations (1 atoms): 25 s on 16 vCPUs (Intel Xeon).", "a reference gas, relaxed in RPBE in VASP, with its vibrations (1 atoms): 31 s on 16 vCPUs (AMD EPYC).", "a reference gas, relaxed in r²SCAN+rVV10 in VASP, with its vibrations (1 atoms): 80 s on 16 vCPUs (Intel Xeon).", "single points in r²SCAN and r²SCAN+rVV10 in VASP, with Bader charges by critic2, and r²SCAN's levels on the fine mesh, 5 runs (108 to 109 atoms): 2,092 to 7,056 s each on 32 vCPUs (AMD EPYC, Intel Xeon).", "a PBEsol single point in VASP, on the coarse mesh, 5 runs (108 to 109 atoms): 671 to 916 s each on 16 vCPUs (AMD EPYC, Intel Xeon).", "a RPBE single point in VASP, on the coarse mesh, 5 runs (108 to 109 atoms): 714 to 1,028 s each on 16 vCPUs (AMD EPYC, Intel Xeon).", "a search for forms and paths with the learned potential PET-OMat-S 1.0, which only proposes structures (109 atoms): 478 s on 8 vCPUs (AMD EPYC).", "a search for forms and paths with the learned potential PET-MAD-S 1.6, which only proposes structures (109 atoms): 1,511 s on 8 vCPUs (AMD EPYC).", "the choice of the next runs, with any further paths from the learned potential PET-OMat-S 1.0, 8 runs: 2 to 52 s each on 4 vCPUs (AMD EPYC, Intel Xeon).", "a r²SCAN single point in VASP, to screen a proposed structure, 9 runs (109 atoms): 727 to 1,174 s each on 16 vCPUs (AMD EPYC, Intel Xeon).", "a r²SCAN relaxation in VASP, with the guest's force constants (109 atoms): 3,965 s on 32 vCPUs (AMD EPYC).", "a r²SCAN search for a saddle in VASP, with the guest's force constants and a descent to its ends, 5 runs (109 atoms): 1,331 to 7,264 s each on 32 vCPUs (AMD EPYC, Intel Xeon).", "a r²SCAN search for a saddle in VASP, from an elastic band, with the guest's force constants and a descent to its ends (109 atoms): 13,133 s on 32 vCPUs (AMD EPYC).", "PBEsol single points in VASP, with and without spin, 2 runs (109 atoms): 2,321 to 3,071 s each on 16 vCPUs (AMD EPYC)."]}